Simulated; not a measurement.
{"material": "Fm-3m Ni(111) on Fm-3m Cs₂PbCl₆(111)", "family": "metals on semiconductors and insulators", "design": {"substrate": "Cs2PbCl6", "film": "Ni", "fit": 1}, "method": "One abrupt interface between two stoichiometric slabs in vacuum, at 0 K, with the film strained to the substrate. Indices are on the axes of each space group's standard setting. Each crystal was relaxed beforehand in r²SCAN+rVV10 in VASP. The learned potential PET-MAD ranked its faces and endings, and with D3 chose the arrangement, and but for magnetic metals and some other magnets set the film's thinning and inner displacements and each slab's far face, which DFT holds as they are. r²SCAN+rVV10 in our DFT code (PAW, 480 eV, dipole correction) relaxed up to 6 Å on each side of the interface, and the same atoms of each slab alone, for up to three pairs of endings. The values are those of the pair with the highest work of separation less the cost of its two cuts, which is the potential's less what the bare slabs gain in DFT. Band edges are those of the unstrained bulk crystals in HSE06, plus any spin–orbit shift from r²SCAN in VASP, lined up by the atoms' potentials in each slab's middle, and followed to the interface along any field there.", "check_against_measurements": {"summary": "The barriers were compared with published measurements on 249 pairs, whatever face was measured and with a pair's two barriers related by its measured gap, and were 0.45 eV off for electrons and 0.53 for holes (root mean square), with the largest misses on wide gaps. Their differences between two substrates under one metal beat predicting none, though for electrons only narrowly without the gaps of over 5 eV, but those between two metals on one substrate didn't: they were 0.44 eV off against 0.38, though 70% of those measured at 0.2 eV or more had the right sign. The works were compared with those of 62 pairs, mostly from liquid drops on ceramics or glass and then raised by 28% (the median by which the solid metals' calculated surface energies exceed their liquids' measured surface tensions), and were 0.76 J/m² too high on average, most of all on nitrides, SiC and diamond, and their differences were worse than predicting none (1.04 against 0.54 J/m²). The dipole is unchecked. Where two metals' barriers were calculated to differ by 0.65 eV or more, the measured difference was typically a third of that, so a ranking of metals is the calculation's, and may not hold in real contacts. The 25 electron barriers that were calculated at 0.6 eV or less, with 1.5 eV or more for holes, were 0.5 eV too low on average. About a fifth of the library was added after this comparison: most of its magnets, ordered alloys and semimetals, every crystal of over 24 atoms, and those with Pr, Nd or a noble gas. Eleven electron barriers with those metals, seven of them Cr's, were then 0.77 eV off, or 0.43 without Cr on BN, which was 2.2 eV too low. Three more were stopped unfinished.", "properties": {"electron barrier": {"bar": "missed, with an error in a change of substrate of 0.63 eV, against a bar of 0.40 and 1.31 for predicting no change", "least_change_taken_as_resolved": "0.65 eV"}, "hole barrier": {"bar": "missed, with an error in a change of substrate of 0.80 eV, against a bar of 0.40 and 1.71 for predicting no change", "least_change_taken_as_resolved": "0.8 eV"}}, "failed": {"a barrier's change between two metals on one substrate": "an error of 0.44 eV, against a bar of 0.40 and 0.38 for predicting no change", "work of separation": "an error in a change of 1.04 J/m², against a bar of 0.45 and 0.54 for predicting no change"}}, "known_limit": "Against measurements of liquid metals on crystals with a gap, this method's works of separation did worse than predicting no change. They are those of ideal, clean faces, and can be many times the measured ones, above all on diamond, SiC and nitrides. Our DFT code often warns that a k-mesh, which is shifted off Γ, lacks the crystal's symmetry. For 107 bulk crystals with that warning, the HSE06 gaps were within 0.1 eV of VASP's. Its effect on the slabs is untested.", "warnings": ["Nothing tests how far the two crystals would react in time, or whether this interface could be grown. Other faces, endings or oxygen contents can give very different values."], "caution": "Some of these results are doubtful; see the notes after them.", "substrate": {"formula": "Cs2PbCl6", "space_group": "Fm-3m", "lattice_lengths_A": [10.377, 10.377, 10.377], "face": "(111)", "cells_in_the_ending": 1, "outer_planes_before_relaxing": "CsCl₃, Pb at 1.5 Å, CsCl₃ at 3.0 Å", "on_the_relaxed_bare_face": "each element's outermost atom lies at a depth of 0.0 Å for Cl, 0.1 Å for Cs and 1.4 Å for Pb", "hse06_gap_eV": 2.42, "r2scan_rvv10_gap_without_spin_orbit_coupling_eV": 1.59, "spin_orbit_coupling_included": true, "bare_ionisation_energy_eV": 7.84, "bare_electron_affinity_eV": 5.41}, "film": {"formula": "Ni", "space_group": "Fm-3m", "lattice_lengths_A": [3.469, 3.469, 3.469], "face": "(111)", "cells_in_the_ending": 1, "outer_planes_before_relaxing": "Ni, Ni at 2.0 Å", "note": "The lattice lengths are the unstrained crystal's, and the bare levels the strained film's.", "bare_work_function_eV": 5.0}, "fit": "9 cells of Ni(111) on 1 of Cs₂PbCl₆(111), with [1-10] along [10-1], in 46.6 Å² and 90 atoms; the film is strained by −0.3% and −0.3% in the plane and +0.3% along its normal", "values": {"electron_barrier_eV": -0.19, "hole_barrier_eV": 2.61, "work_of_separation_J_per_m2": 1.66, "shortest_distance_across_A": 2.32, "interface_dipole_eV": -0.23}, "standard_errors": {"electron_barrier_eV": 0.2, "hole_barrier_eV": 0.2, "interface_dipole_eV": 0.2}, "definitions": {"electron_barrier_eV": "The substrate's conduction edge less the Fermi level.", "hole_barrier_eV": "The Fermi level less the substrate's valence edge.", "work_of_separation_J_per_m2": "The energy to part the interface into two relaxed slabs, with the film still strained.", "shortest_distance_across_A": "The shortest distance between an atom of the substrate and one of the film.", "interface_dipole_eV": "How far joining raises the film's levels against the substrate's, from where a common vacuum level puts them.", "standard_errors": "Rough allowances for tied endings, a field in a slab, charge in r²SCAN's bands or a semimetal's gap on the k-mesh. They aren't statistical, and leave out the method's own error."}, "search": ["the learned potential PET-MAD, with D3's dispersion, relaxed 32 placings, and has a work of separation of 1.73 J/m² for this one", "Cs₂PbCl₆ ends, before relaxing and in one cell of its face, in CsCl₃, Pb at 1.5 Å, CsCl₃ at 3.0 Å", "in the search, ferromagnetic Ni kept its bulk's structure throughout"], "other_endings": [], "bonding": "shortest distance across 2.32 Å (Ni–Cl, the film's atom first); contacts within 1.17 times their covalent radii and 0.7 Å of both atoms' shortest: Ni–Cl 12.9 per nm² at 2.32–2.33 Å, Ni–Cs 2.1 per nm² at 3.35 Å", "structure": {"cell_A": [[7.337, 0.0, 0.0], [-3.669, 6.354, 0.0], [0.0, 0.0, 48.0]], "symbols": "Cs Cl Cl Cl Pb Cl Cl Cl Cs Cs Cl Cl Cl Pb Cl Cl Cl Cs Cs Cl Cl Cl Pb Cl Cl Cl Cs Cs Cl Cl Cl Pb Cl Cl Cl Cs Ni Ni Ni Ni Ni Ni Ni Ni Ni Ni Ni Ni Ni Ni Ni Ni Ni Ni Ni Ni Ni Ni Ni Ni Ni Ni Ni Ni Ni Ni Ni Ni Ni Ni Ni Ni Ni Ni Ni Ni Ni Ni Ni Ni Ni Ni Ni Ni Ni Ni Ni Ni Ni Ni", "substrate_atoms": 36, "positions_from_the_learned_potential_A": [[0.0, 4.24, 6.99], [5.52, 1.05, 6.91], [3.66, 4.27, 6.91], [1.81, 1.05, 6.91], [-0.0, 0.01, 8.35], [-1.88, 5.33, 9.84], [-0.0, 2.07, 9.84], [1.88, 5.33, 9.84], [3.67, 2.12, 9.92], [0.0, 0.0, 12.91], [1.87, 3.16, 12.94], [3.67, 0.04, 12.94], [5.47, 3.16, 12.94], [3.67, 2.12, 14.4], [5.47, 1.08, 15.87], [3.67, 4.2, 15.87], [1.87, 1.08, 15.87], [0.0, 4.24, 15.9], [3.67, 2.12, 18.9], [-1.8, 5.27, 18.93], [0.0, 2.16, 18.93], [1.8, 5.27, 18.93], [0.0, 4.24, 20.39], [1.8, 3.2, 21.86], [-0.0, 6.31, 21.86], [-1.8, 3.2, 21.86], [0.0, 0.0, 21.89], [0.01, 4.23, 24.68], [5.49, 1.07, 25.16], [3.67, 4.21, 25.15], [1.88, 1.08, 25.12], [0.04, 0.01, 26.61], [-1.72, 5.28, 29.15], [0.04, 2.23, 29.15], [1.8, 5.28, 29.15], [3.67, 2.13, 27.82], [4.93, 2.85, 41.09], [-1.18, 3.56, 39.08], [-2.4, 4.26, 37.08], [4.93, 2.85, 35.07], [-1.18, 3.56, 33.06], [-2.4, 4.26, 31.05], [0.04, 2.85, 41.09], [1.26, 3.56, 39.08], [0.04, 4.26, 37.08], [0.04, 2.85, 35.07], [1.26, 3.56, 33.06], [0.04, 4.26, 31.05], [2.49, 2.85, 41.09], [3.71, 3.56, 39.08], [2.49, 4.26, 37.08], [2.49, 2.85, 35.07], [3.71, 3.56, 33.06], [2.49, 4.26, 31.05], [6.16, 0.73, 41.09], [0.04, 1.44, 39.08], [-1.18, 2.14, 37.08], [6.16, 0.73, 35.07], [0.04, 1.44, 33.06], [-1.18, 2.14, 31.05], [1.26, 0.73, 41.09], [2.49, 1.44, 39.08], [1.26, 2.14, 37.08], [1.26, 0.73, 35.07], [2.49, 1.44, 33.06], [1.26, 2.14, 31.05], [3.71, 0.73, 41.09], [4.93, 1.44, 39.08], [3.71, 2.14, 37.08], [3.71, 0.73, 35.07], [4.93, 1.44, 33.06], [3.71, 2.14, 31.05], [3.71, 4.97, 41.09], [-2.4, 5.68, 39.08], [0.04, 0.03, 37.08], [3.71, 4.97, 35.07], [-2.4, 5.68, 33.06], [0.04, 0.03, 31.05], [-1.18, 4.97, 41.09], [0.04, 5.68, 39.08], [2.49, 0.03, 37.08], [-1.18, 4.97, 35.07], [0.04, 5.68, 33.06], [2.49, 0.03, 31.05], [1.26, 4.97, 41.09], [2.49, 5.68, 39.08], [4.93, 0.03, 37.08], [1.26, 4.97, 35.07], [2.49, 5.68, 33.06], [4.93, 0.03, 31.05]], "relaxed_positions_A": [[0.0, 4.24, 6.99], [5.52, 1.05, 6.91], [3.66, 4.27, 6.91], [1.81, 1.05, 6.91], [-0.0, 0.01, 8.35], [-1.88, 5.33, 9.84], [-0.0, 2.07, 9.84], [1.88, 5.33, 9.84], [3.67, 2.12, 9.92], [0.0, 0.0, 12.91], [1.87, 3.16, 12.94], [3.67, 0.04, 12.94], [5.47, 3.16, 12.94], [3.67, 2.12, 14.4], [5.47, 1.08, 15.87], [3.67, 4.2, 15.87], [1.87, 1.08, 15.87], [0.0, 4.24, 15.9], [3.67, 2.12, 18.9], [-1.8, 5.27, 18.93], [0.0, 2.16, 18.93], [1.8, 5.27, 18.93], [0.0, 4.24, 20.39], [1.8, 3.2, 21.86], [0.0, 6.31, 21.86], [-1.8, 3.2, 21.86], [0.0, 0.0, 21.89], [0.01, 4.24, 24.69], [5.49, 1.08, 25.13], [3.68, 4.21, 25.12], [1.88, 1.08, 25.1], [0.03, 0.01, 26.6], [-1.73, 5.28, 29.08], [0.04, 2.21, 29.07], [1.81, 5.28, 29.08], [3.68, 2.13, 27.78], [4.94, 2.85, 41.09], [-1.18, 3.55, 39.08], [-2.4, 4.26, 37.07], [4.93, 2.85, 35.06], [-1.19, 3.55, 33.06], [-2.41, 4.26, 31.05], [0.05, 2.85, 41.09], [1.27, 3.55, 39.08], [0.05, 4.26, 37.07], [0.04, 2.85, 35.07], [1.27, 3.55, 33.06], [0.04, 4.26, 31.11], [2.49, 2.85, 41.09], [3.71, 3.55, 39.08], [2.49, 4.26, 37.07], [2.49, 2.85, 35.06], [3.71, 3.57, 33.04], [2.49, 4.26, 31.05], [6.16, 0.73, 41.09], [0.05, 1.44, 39.08], [-1.18, 2.14, 37.07], [6.15, 0.74, 35.07], [0.04, 1.44, 33.08], [-1.19, 2.14, 31.05], [1.27, 0.73, 41.09], [2.49, 1.44, 39.08], [1.27, 2.14, 37.07], [1.27, 0.74, 35.07], [2.47, 1.43, 33.04], [1.27, 2.14, 31.05], [3.71, 0.73, 41.09], [4.94, 1.44, 39.08], [3.71, 2.14, 37.07], [3.71, 0.73, 35.06], [4.94, 1.43, 33.04], [3.71, 2.14, 31.12], [3.71, 4.97, 41.09], [-2.4, 5.67, 39.08], [0.05, 0.02, 37.07], [3.71, 4.96, 35.07], [-2.41, 5.68, 33.08], [0.04, 0.03, 31.13], [-1.18, 4.97, 41.09], [0.05, 5.67, 39.08], [2.49, 0.02, 37.07], [-1.18, 4.97, 35.07], [0.04, 5.68, 33.06], [2.48, 0.04, 31.05], [1.27, 4.97, 41.09], [2.49, 5.67, 39.08], [4.94, 0.02, 37.07], [1.27, 4.97, 35.07], [2.49, 5.68, 33.08], [4.94, 0.04, 31.05]], "largest_force_eV_per_A": 0.024}, "notes_on_the_results": {"warnings": ["The Fermi level has reached r²SCAN's own conduction band, whose carriers hold it back, so the barriers are less sure. The edges are read just behind the relaxed atoms.", "A negative barrier's size isn't reliable, since the edges were corrected after the charge had settled, and the k-mesh misses the band's extremum. It means that there is little or no barrier, and that the other is about the gap.", "The joined cell has rearranged, moving an atom of Cl in Cs₂PbCl₆ by 1.2 Å, and another search could end elsewhere.", "The crystals have begun to react or mix, and the values include that. These atoms have lost at least half of their shortest bonds to their own crystal, and are bonded to the other: 2 Cl of Cs₂PbCl₆ (from Pb to Ni)."]}, "run_times": ["structure search with the learned potential PET-MAD and D3 (90 atoms): 96 s on 16 vCPUs (AMD EPYC).", "r²SCAN+rVV10 potentials and edges of a bulk crystal in our DFT code (9 atoms): 6 s on 16 vCPUs (AMD EPYC).", "HSE06 band edges of a bulk crystal in our DFT code (9 atoms): 17 s on 16 vCPUs (Intel Xeon).", "r²SCAN+rVV10 relaxation of a slab in our DFT code, 3 runs (36 to 90 atoms): 36 to 2,466 s each on 16 vCPUs (AMD EPYC, Intel Xeon).", "r²SCAN+rVV10 single point of a slab in our DFT code (90 atoms): 605 s on 60 vCPUs (AMD EPYC).", "r²SCAN+rVV10 single point of a slab in our DFT code, 2 runs (36 to 54 atoms): 57 to 761 s each on 16 vCPUs (AMD EPYC, Intel Xeon)."]}